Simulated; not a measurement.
{"title": "A molecule parts over two of the surface's atoms (the etchant: HBr; the proton's relay: none; the surface: bare monoclinic HfO₂(-111); the earlier steps: 2 × HBr on one Hf; the atoms to which its halves are drawn: Hf and O)", "sort": "a molecule parts over two of the surface's atoms", "series": [{"series": "A molecule parts over two of the surface's atoms (the etchant: HBr; the proton's relay: none; the earlier steps: 2 × HBr on one cation; the atoms to which its halves are drawn: a cation and O)", "what_changes": "the surface and its site", "here": "bare monoclinic HfO₂(-111); Hf and O"}, {"series": "A molecule parts over two of the surface's atoms (the etchant: HBr; the proton's relay: none; the surface: bare monoclinic HfO₂(-111); the atoms to which its halves are drawn: Hf and O; the earlier steps' gas: HBr)", "what_changes": "the number of earlier steps on that atom", "here": "2"}, {"series": "A molecule parts over two of the surface's atoms (the etchant: HX; the proton's relay: none; the surface: bare monoclinic HfO₂(-111); the earlier steps: 2 × HX on one Hf; the atoms to which its halves are drawn: Hf and O)", "what_changes": "the halogen X", "here": "Br"}], "method": "The structures were to be converged with r²SCAN+rVV10 on a slab, in the DFT code, after any search for them with a learned potential.", "no_result": "The step wasn't searched, since the product of the earlier step *HfBr + *O + HBr(g) → *HfBr–Br + *O–H rearranged as it relaxed. ", "run_times": ["search for the lowest product with the learned potential PET-MAD and D3(BJ), 3 runs (110 to 112 atoms): 327 to 448 s each on 16 vCPUs (AMD EPYC, Intel Xeon).", "r²SCAN+rVV10 relaxation, with the learned potential PET-MAD choosing the steps, 8 runs (108 to 112 atoms): 37 to 71 s each on 16 vCPUs (AMD EPYC).", "r²SCAN+rVV10 single point, with a search for lower electronic states, 8 runs (108 to 112 atoms): 70 to 157 s each on 16 vCPUs (AMD EPYC, Intel Xeon).", "r²SCAN+rVV10 relaxation of a molecule in the DFT code, with the learned potential PET-MAD choosing the steps (2 atoms): 13 s on 8 vCPUs (AMD EPYC).", "r²SCAN+rVV10 single point of a molecule in the DFT code, with a search for lower electronic states (2 atoms): 16 s on 8 vCPUs (AMD EPYC)."]}